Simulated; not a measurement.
{"formula": "Ba3Ag5", "space_group": "Cmcm", "property": "Bader charges", "method": {"name": "r²SCAN, with Bader's analysis of the density", "program": "our DFT code", "known_error": "In our tests on over 100 crystals, our DFT code's and VASP's mean charges of an element differed by 0.01 e in the median, and by about 0.3 e at most, in perchlorates, where our DFT code's match a calculation with all the electrons."}, "notes": ["Sites are numbered by element in the order of the structure's list, and are given only where an element's atoms differ by 0.05 e or more.", "A Bader charge is not an oxidation state: in a salt it's usually smaller, and in an alloy it also counts how the atoms share the space.", "Our own script averages the atoms' charges, and gives any maximum of the density on a bond between two like atoms of a non-metal or metalloid to those atoms.", "Electrons between the atoms, as in an electride, count as an atom's unless the density has a maximum there."], "values": {"mean_charges_e": {"Ba": 1.22, "Ag": -0.73}, "charges_of_unlike_sites_e": {"Ag1": -0.99, "Ag2": -0.66, "Ag3": -0.69}, "mean_basin_volumes_Å3": {"Ba": 30.7, "Ag": 32.0}}, "structure": {"cell": {"a": 4.827, "b": 12.084, "c": 17.284}, "sites": [["Ba", "4c", 0, 0.1003, 0.25], ["Ba", "8f", 0, 0.3775, 0.0921], ["Ag", "4c", 0, 0.8057, 0.25], ["Ag", "8f", 0, 0.0903, 0.0506], ["Ag", "8f", 0, 0.3276, 0.6125]], "relaxed_in": "r²SCAN", "starting_structure": "a guess, made by putting other elements into another crystal's structure, and relaxing or resizing it with learned potentials"}, "ground_state": {"method": "r²SCAN", "program": "our DFT code", "energy_above_hull_meV_per_atom": 5, "magnetic_order": "none"}, "run_times": {"this_property": ["Our DFT code, r²SCAN single point with Bader charges (16 atoms, 160 k-points): 25 s on 16 vCPUs (AMD EPYC)."]}}